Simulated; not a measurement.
{"property": "local vibrational modes of a defect", "host": "wurtzite AlN", "formula": "AlN", "defect": "Si on a site of Al paired with Y on a site of Al", "symbol": "Si_Al–Y_Al", "charge": "0", "space_group_of_the_host": "P6_3mc", "series": ["Local modes of Si on a site of Al paired with another defect, in wurtzite AlN", "Local modes of Si_Al–Y_Al in wurtzite AlN, by charge", "Local modes of Si_Al–Y_Al(0) across hosts"], "method": "Every value is calculated by DFT, and not measured, in the plane-wave PAW program VASP 6.6.1, and is in the meta-GGA r²SCAN unless it's under another method's name. The cell has 72 sites, on the lattice of r²SCAN in our DFT code, with one mean-value k-point, a cutoff of 500 eV and the PAW files Al, N_GW_new, Si and Y_sv. Each run began with a rough one in PBEsol. The form and spin that it starts from were the lowest at this charge in HSE06, in a search of many sites, shapes and spins in our DFT code, on an earlier build, in which this charge is stable for some Fermi levels. That leaves out states whose carrier spreads into the host's bands. Such a search misses a lower form in about 4% of cases. r²SCAN relaxed that start, and moved the light atom (Si#1) by ±0.02 Å along three axes. The other force constants began as the perfect supercell's in r²SCAN, with guessed springs for new bonds. Those that a local mode needs were then calculated, by further moves along it, until at least 95% of it lay along calculated moves. That analysis is by our own code. To compare methods, the screened hybrid HSE06 and the GGAs PBEsol and RPBE were each set to relax the defect in that cell, and to move one light atom there along its stiffest axis. All keep that one lattice. Each method's own would change its values. There is no dispersion term, spin–orbit coupling, temperature or zero-point expansion of the lattice.", "lab_check": "For modes of heavier atoms, r²SCAN passed a check against 45 measured lines in semiconductors, with none in an oxide. It found no mode for one. Its harmonic values of the rest were 2.0% off on average and 9% at worst, and its changes between defects in one host were 8% off, with the right sign in 269 of the 270 that were over 3%. HSE06 was about 2% off, and PBEsol and RPBE 3 to 4% too low. Over both H and heavier atoms, 45 isotope shifts were 4.6% off. Most of the measured lines were read in abstracts, reviews and tables, and no mode in a gap of the host's bands was among them.", "known_error": "In 95 defects in oxides, nitrides and other crystals with wide gaps, a cell of about twice this size changed local modes by 0.5% on average and 2.6% at most, but for one that relaxed otherwise. A 2×2×2 k-mesh changed those of about 120 defects by 0.2% on average and 3% at most. Harder PAW files at 950 eV changed 115 defects' modes by 0.5% on average and 7% at most. Moving every atom changed three defects' by at most 0.2%. A mode near a band's edge can count as local in one cell and not in another, and one can be missed if it's weakly localised, above all in a gap, or if it lies mostly on a displaced neighbour. Under 1,000 cm⁻¹ HSE06's values, which come from its forces, are now and then rough. ", "definitions": "A local mode here lies outside the perfect crystal's phonon bands (over 1% above their top, or in a gap and 2.5% clear of them), and has at least 30% of its kinetic energy on the light atoms and their neighbours. The defect's other atoms may have modes of their own, which are given apart, and only where they were calculated and lie over 2% above the bands. The point group is that of the atoms within about 3 Å of the defect, to 0.05 Å. Modes that it makes degenerate are given as one, at their mean, since the cell's shape and its k-points can split them, and can lower the point group too. Wavenumbers are harmonic unless they're called anharmonic, and are for each element's commonest isotope. Whether a mode shows in infrared absorption or Raman scattering isn't calculated. A light atom's force constants and own wavenumbers are with every other atom held, along its three principal axes, and aren't lines of a spectrum. Its quartiles are those of the wavenumbers among which its kinetic energy along that axis is shared once all atoms move. Inside the host's bands these are rough, since they rest mostly on the perfect crystal's force constants, and are no sharp lines. A small v is a vacancy.", "structure_in_r²SCAN": {"shape": "One Si lies on a 4-fold site of Al, with 4 N at 1.76 to 1.87 Å. One Y lies on a 4-fold site of Al, with 5 N at 2.16 to 2.92 Å. Those two atoms are 2.95 Å apart.", "point_group": "C1", "atoms_Å": {"Si#1": "0.000 0.000 0.000", "N#2": "1.532 -0.418 -0.762", "N#3": "-1.542 -0.695 -0.655", "N#4": "0.000 0.142 1.812", "N#5": "-0.036 1.781 -0.571", "Y#6": "1.496 -2.535 -0.115"}, "largest_force_left_eV/Å": 0.006}, "electrons_in_r²SCAN": {"net_spin_μB": 1, "moments_in_the_atoms'_spheres_μB": {"Si#1": 0.06, "N#3": 0.06, "Y#6": 0.21}, "least_gap_within_one_spin_at_the_k_point_eV": 1.46, "energies_of_other_net_spins_above_it_unrelaxed_eV": {"3 μB": 5.35}}, "top_of_the_host's_phonon_bands_in_r²SCAN": "898 cm⁻¹, from the force constants of a perfect cell of 160 sites. Those lack the long-range field of the longest longitudinal optical waves, which may lie higher, or in a gap. Without that field a gap among the optical bands can also close, and a mode in it then isn't listed.", "local_modes": "In r²SCAN none was found about Si#1, whose motion is shared among the host's own modes, or only weakly localised.", "light_atoms_in_r²SCAN": [{"atom": "Si#1", "neighbours_Å": {"N#2": 1.761, "N#3": 1.814, "N#4": 1.817, "N#5": 1.87}, "principal_axes": [{"axis": "-0.88 0.17 0.43", "force_constant_eV/Å²": 32.1, "own_wavenumber_cm⁻¹": 558, "quartiles_cm⁻¹": [320, 510, 720]}, {"axis": "0.47 0.29 0.84", "force_constant_eV/Å²": 26.5, "own_wavenumber_cm⁻¹": 507, "quartiles_cm⁻¹": [290, 440, 650]}, {"axis": "-0.02 -0.94 0.34", "force_constant_eV/Å²": 18.4, "own_wavenumber_cm⁻¹": 423, "quartiles_cm⁻¹": [280, 370, 500]}]}], "own_wavenumber_of_Si#1_along_its_stiffest_axis": {"by_method_cm⁻¹": {"r²SCAN": 558, "HSE06": 565, "PBEsol": 554, "RPBE": 554}, "methods'_range_as_%_of_their_mean": 2.1}, "bonds_by_method_Å": {"mean from Si#1 to N#2, N#3 and N#4": {"r²SCAN": 1.798, "HSE06": 1.793, "PBEsol": 1.793, "RPBE": 1.797}}, "host_crystal": {"primitive_cell_Å": ["3.1071 0.0000 0.0000", "-1.5536 2.6908 0.0000", "0.0000 0.0000 4.9789"], "supercell_matrices": {"72 sites": [[-3, -1, -1], [3, 1, -1], [0, -3, 1]]}}, "run_times": ["r²SCAN relaxation, force constants and local modes, in VASP, in the small cell (72 atoms): 3,599 s on 16 vCPUs (AMD EPYC).", "HSE06 relaxation and displacements, in VASP, in the small cell (72 atoms): 1,049 s on 32 vCPUs (AMD EPYC).", "PBEsol relaxation and displacements, in VASP, in the small cell (72 atoms): 213 s on 16 vCPUs (AMD EPYC).", "RPBE relaxation and displacements, in VASP, in the small cell (72 atoms): 274 s on 16 vCPUs (AMD EPYC).", "r²SCAN single point at another spin, in VASP, in the small cell (72 atoms): 157 s on 16 vCPUs (AMD EPYC)."]}